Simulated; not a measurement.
{"formula": "AgNb4O9(AsO4)", "space_group": "Cmcm", "property": "effective masses", "method": {"name": "r²SCAN without spin–orbit coupling or phonons, as the bare bands' conductivity masses, averaged over each edge's carriers at 300 K", "program": "The DFT code and BoltzTraP2 26.3.1", "known_error": "We have no test on bands as narrow as its holes', whose masses depend strongly on the functional, and whose real carriers often hop as small polarons, while in our tests the electrons' masses of 12 semiconductors were 8% off HSE06's."}, "notes": ["A carrier's mass is the harmonic mean over directions.", "The distance to the next band is the least at one k-point, among the states within 0.1 eV of the edge.", "A density-of-states mass gives the effective density of states at 300 K, and can lie under the conductivity mass where a band isn't parabolic.", "Coordinates of k are in the reciprocal axes of the conventional cell.", "The remaining notes are on the crystal's structure and ground state.", "r²SCAN puts Cu's and Ag's filled d levels too high, so such a compound's gap is typically 0.8 to 1.5 eV too narrow, and can close."], "structure": {"cell": {"a": 10.446, "b": 10.472, "c": 10.043}, "sites": [["Ag", "4c", 0, 0.047, 0.25], ["Nb", "8e", 0.3204, 0, 0], ["Nb", "8g", 0.1727, 0.7689, 0.25], ["As", "4c", 0, 0.3421, 0.25], ["O", "4c", 0, 0.8345, 0.25], ["O", "8f", 0, 0.4331, 0.1104], ["O", "8g", 0.126, 0.2415, 0.25], ["O", "16h", 0.1521, 0.3452, 0.6111], ["O", "16h", 0.216, 0.0813, 0.6166]], "relaxed_in": "r²SCAN", "starting_structure": "a guess, made by putting other elements into another crystal's structure, and relaxing or resizing it with learned potentials"}, "values": {"electron_mass_mₑ": 1.1, "electron_masses_by_direction_mₑ": {"along c": 0.54, "along b": 1.4, "along a": 7.5}, "electron_density_of_states_mass_mₑ": 1.6, "effective_density_of_conduction_states_at_300_K_per_cm3": 5.3e+19, "conduction_bottom_at": "zone-boundary point k = (0, 1, 0)", "distance_to_the_next_conduction_band_eV": 0.27, "hole_mass_mₑ": 14, "hole_masses_by_direction_mₑ": {"along c": 8.2, "along a": 21, "along b": 25}, "hole_density_of_states_mass_mₑ": 13, "effective_density_of_valence_states_at_300_K_per_cm3": 1.1e+21, "valence_top_at": "zone-boundary point k = (0, 1, 0)", "distance_to_the_next_valence_band_eV": 0.0}, "ground_state": {"method": "r²SCAN", "program": "dft", "energy_above_hull_meV_per_atom": 6, "magnetic_order": "none"}, "notes_on_the_results": {"notes": ["The remaining notes are on the crystal's structure and ground state.", "The crystal's relaxation began in space group Cmc2_1 with 38 atoms in the primitive cell, and ended within 0.03 Å of the higher symmetry of space group Cmcm."]}, "run_times": {"this_property": ["r²SCAN single point with band energies, 5 runs (38 atoms, 3×3×3 k-mesh): from 23 s (bands at 26 k-points) to 3.5 min (bands at 320 k-points) on 16 vCPUs (AMD EPYC), summing to 10 min.", "BoltzTraP2, band interpolation and Boltzmann transport (38 atoms, 9 bands, 401 irreducible k-points): 4 s on 4 vCPUs (Intel Xeon).", "Together these used 2.7 vCPU-hours."]}}